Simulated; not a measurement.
{"material": "Immm Ti₃B₄(001) on Pnma Ca₂Ge(100)", "family": "metals on semiconductors and insulators", "design": {"substrate": "Ca2Ge", "film": "Ti3B4", "fit": 1}, "method": "One abrupt interface between two stoichiometric slabs in vacuum, at 0 K, with the film strained to the substrate. Indices are on the axes of each space group's standard setting. Each crystal was relaxed beforehand in r²SCAN+rVV10 in VASP. The learned potential PET-MAD ranked its faces and endings, and with D3 chose the arrangement, and but for magnetic metals and some other magnets set the film's thinning and inner displacements and each slab's far face, which DFT holds as they are. r²SCAN+rVV10 in our DFT code (PAW, 480 eV, dipole correction) relaxed up to 6 Å on each side of the interface, and the same atoms of each slab alone, for up to three pairs of endings. The values are those of the pair with the highest work of separation less the cost of its two cuts, which is the potential's less what the bare slabs gain in DFT. Band edges are those of the unstrained bulk crystals in HSE06, plus any spin–orbit shift from r²SCAN in VASP, lined up by the atoms' potentials in each slab's middle, and followed to the interface along any field there.", "check_against_measurements": {"summary": "The barriers were compared with published measurements on 249 pairs, whatever face was measured and with a pair's two barriers related by its measured gap, and were 0.45 eV off for electrons and 0.53 for holes (root mean square), with the largest misses on wide gaps. Their differences between two substrates under one metal beat predicting none, though for electrons only narrowly without the gaps of over 5 eV, but those between two metals on one substrate didn't: they were 0.44 eV off against 0.38, though 70% of those measured at 0.2 eV or more had the right sign. The works were compared with those of 62 pairs, mostly from liquid drops on ceramics or glass and then raised by 28% (the median by which the solid metals' calculated surface energies exceed their liquids' measured surface tensions), and were 0.76 J/m² too high on average, most of all on nitrides, SiC and diamond, and their differences were worse than predicting none (1.04 against 0.54 J/m²). The dipole is unchecked. Where two metals' barriers were calculated to differ by 0.65 eV or more, the measured difference was typically a third of that, so a ranking of metals is the calculation's, and may not hold in real contacts. The 25 electron barriers that were calculated at 0.6 eV or less, with 1.5 eV or more for holes, were 0.5 eV too low on average. About a fifth of the library was added after this comparison: most of its magnets, ordered alloys and semimetals, every crystal of over 24 atoms, and those with Pr, Nd or a noble gas. Eleven electron barriers with those metals, seven of them Cr's, were then 0.77 eV off, or 0.43 without Cr on BN, which was 2.2 eV too low. Three more were stopped unfinished.", "properties": {"electron barrier": {"bar": "missed, with an error in a change of substrate of 0.63 eV, against a bar of 0.40 and 1.31 for predicting no change", "least_change_taken_as_resolved": "0.65 eV"}, "hole barrier": {"bar": "missed, with an error in a change of substrate of 0.80 eV, against a bar of 0.40 and 1.71 for predicting no change", "least_change_taken_as_resolved": "0.8 eV"}}, "failed": {"a barrier's change between two metals on one substrate": "an error of 0.44 eV, against a bar of 0.40 and 0.38 for predicting no change", "work of separation": "an error in a change of 1.04 J/m², against a bar of 0.45 and 0.54 for predicting no change"}}, "known_limit": "Against measurements of liquid metals on crystals with a gap, this method's works of separation did worse than predicting no change. They are those of ideal, clean faces, and can be many times the measured ones, above all on diamond, SiC and nitrides.", "warnings": ["Nothing tests how far the two crystals would react in time, or whether this interface could be grown. Other faces, endings or oxygen contents can give very different values."], "caution": "Some of these results are doubtful; see the notes after them.", "substrate": {"formula": "Ca2Ge", "space_group": "Pnma", "lattice_lengths_A": [7.615, 4.823, 8.999], "face": "(100)", "cells_in_the_ending": 1, "outer_planes_before_relaxing": "Ca, Ca at 1.0 Å, Ge₂ at 1.8 Å, Ca at 2.5 Å (the cut goes through a plane of Ca₂, and leaves it partly filled, with Ca)", "on_the_relaxed_bare_face": "each element's outermost atom lies at a depth of 0.0 Å for Ca and 1.1 Å for Ge", "hse06_gap_eV": 0.69, "r2scan_rvv10_gap_without_spin_orbit_coupling_eV": 0.56, "spin_orbit_coupling_included": true, "bare_ionisation_energy_eV": 2.42, "bare_electron_affinity_eV": 1.73}, "film": {"formula": "Ti3B4", "space_group": "Immm", "lattice_lengths_A": [3.033, 3.254, 13.715], "face": "(001)", "cells_in_the_ending": 1, "outer_planes_before_relaxing": "Ti, B at 0.7 Å, B at 1.7 Å, Ti at 2.5 Å", "on_the_relaxed_bare_face": "each element's outermost atom lies at a depth of 0.0 Å for Ti and 0.7 Å for B", "note": "The lattice lengths are the unstrained crystal's, and the bare levels the strained film's.", "bare_work_function_eV": 3.91}, "fit": "9 cells of Ti₃B₄(001) on 2 of Ca₂Ge(100), with [100] along [001], in 86.8 Å² and 198 atoms; the film is strained by −1.1% and −1.2% in the plane and +0.5% along its normal", "values": {"electron_barrier_eV": 0.21, "hole_barrier_eV": 0.48, "work_of_separation_J_per_m2": 1.57, "shortest_distance_across_A": 2.29, "interface_dipole_eV": 1.98}, "standard_errors": {}, "definitions": {"electron_barrier_eV": "The substrate's conduction edge less the Fermi level.", "hole_barrier_eV": "The Fermi level less the substrate's valence edge.", "work_of_separation_J_per_m2": "The energy to part the interface into two relaxed slabs, with the film still strained.", "shortest_distance_across_A": "The shortest distance between an atom of the substrate and one of the film.", "interface_dipole_eV": "How far joining raises the film's levels against the substrate's, from where a common vacuum level puts them."}, "search": ["the learned potential PET-MAD, with D3's dispersion, relaxed 32 placings, and has a work of separation of 2.03 J/m² for this one", "Ca₂Ge ends, before relaxing and in one cell of its face, in Ca, Ca at 1.0 Å, Ge₂ at 1.8 Å, Ca at 2.5 Å (the cut goes through a plane of Ca₂, and leaves it partly filled, with Ca)", "Ti₃B₄ ends, before relaxing and in one cell of its face, in Ti, B at 0.7 Å, B at 1.7 Å, Ti at 2.5 Å"], "other_endings": [], "bonding": "shortest distance across 2.29 Å (B–Ge, the film's atom first); contacts within 1.17 times their covalent radii and 0.7 Å of both atoms' shortest: B–Ge 2.3 per nm² at 2.29–2.30 Å, Ti–Ge 15.0 per nm² at 2.60–2.81 Å, Ti–Ca 9.2 per nm² at 3.02–3.45 Å", "structure": {"cell_A": [[0.0, 8.999, 0.0], [-9.646, 0.0, 0.0], [0.0, 0.0, 50.4]], "symbols": "Ca Ca Ge Ge Ca Ca Ca Ca Ge Ge Ca Ca Ca Ca Ge Ge Ca Ca Ca Ca Ge Ge Ca Ca Ca Ca Ge Ge Ca Ca Ca Ca Ge Ge Ca Ca Ca Ca Ge Ge Ca Ca Ca Ca Ge Ge Ca Ca Ca Ca Ge Ge Ca Ca Ca Ca Ge Ge Ca Ca Ca Ca Ge Ge Ca Ca Ca Ca Ge Ge Ca Ca Ti B B Ti B B Ti Ti B B Ti B B Ti Ti B B Ti B B Ti Ti B B Ti B B Ti Ti B B Ti B B Ti Ti B B Ti B B Ti Ti B B Ti B B Ti Ti B B Ti B B Ti Ti B B Ti B B Ti Ti B B Ti B B Ti Ti B B Ti B B Ti Ti B B Ti B B Ti Ti B B Ti B B Ti Ti B B Ti B B Ti Ti B B Ti B B Ti Ti B B Ti B B Ti Ti B B Ti B B Ti Ti B B Ti B B Ti", "substrate_atoms": 72, "positions_from_the_learned_potential_A": [[-3.62, 7.31, 7.24], [-3.62, 3.65, 7.72], [-1.21, 5.56, 8.34], [-3.62, 0.96, 8.81], [-1.2, 8.48, 9.44], [-1.2, 2.9, 10.32], [-3.62, 6.12, 10.69], [-3.62, 0.69, 11.78], [-1.21, 8.07, 12.43], [-3.62, 3.57, 12.48], [-1.21, 5.19, 13.19], [-1.21, 1.6, 14.22], [-3.62, 7.39, 14.5], [-3.62, 3.81, 15.54], [-1.21, 5.43, 16.24], [-3.62, 0.93, 16.29], [-1.21, 8.31, 16.99], [-1.21, 2.89, 18.03], [-3.62, 6.1, 18.31], [-3.62, 0.69, 19.34], [-1.21, 8.07, 20.05], [-3.62, 3.57, 20.1], [-1.21, 5.19, 20.8], [-1.21, 1.6, 21.84], [-3.62, 7.39, 22.12], [-3.62, 3.81, 23.15], [-1.21, 5.43, 23.85], [-3.62, 0.91, 23.96], [-1.18, 8.27, 24.81], [-1.44, 2.65, 25.34], [-3.63, 5.9, 26.05], [-3.62, 0.55, 28.41], [-0.67, 0.92, 29.76], [-3.62, 6.72, 29.64], [-0.65, 7.07, 28.76], [-1.66, 3.76, 28.74], [-8.44, 7.31, 7.24], [-8.44, 3.65, 7.72], [-6.03, 5.56, 8.34], [-8.44, 0.96, 8.81], [-6.03, 8.48, 9.44], [-6.03, 2.9, 10.32], [-8.44, 6.12, 10.69], [-8.44, 0.69, 11.78], [-6.03, 8.07, 12.43], [-8.44, 3.57, 12.48], [-6.03, 5.19, 13.19], [-6.03, 1.6, 14.22], [-8.44, 7.39, 14.5], [-8.44, 3.81, 15.54], [-6.03, 5.43, 16.24], [-8.44, 0.93, 16.29], [-6.03, 8.31, 16.99], [-6.03, 2.89, 18.03], [-8.44, 6.1, 18.31], [-8.44, 0.69, 19.34], [-6.03, 8.07, 20.05], [-8.44, 3.57, 20.1], [-6.03, 5.19, 20.8], [-6.03, 1.6, 21.84], [-8.44, 7.39, 22.12], [-8.44, 3.81, 23.15], [-6.03, 5.43, 23.85], [-8.44, 1.06, 24.28], [-6.06, 8.28, 24.8], [-5.8, 2.65, 25.35], [-8.44, 5.56, 25.91], [-8.44, 1.4, 27.54], [-6.56, 0.92, 29.76], [-8.43, 4.48, 28.65], [-6.58, 7.07, 28.75], [-5.56, 3.76, 28.74], [-3.62, 6.89, 43.16], [-2.01, 8.39, 42.47], [-5.23, 0.89, 41.55], [-3.62, 8.39, 40.67], [-5.22, 0.89, 39.77], [-5.23, 8.38, 38.86], [-3.62, 0.89, 38.13], [-2.01, 8.38, 36.35], [-3.62, 6.89, 35.64], [-3.62, 8.38, 34.73], [-5.24, 6.88, 33.83], [-3.62, 8.38, 32.98], [-3.62, 0.88, 32.11], [-5.17, 8.37, 31.32], [-0.4, 6.89, 43.16], [-8.44, 8.39, 42.47], [-2.01, 0.89, 41.55], [-0.4, 8.39, 40.67], [-2.01, 0.89, 39.77], [-2.01, 8.38, 38.86], [-0.4, 0.89, 38.13], [-8.44, 8.38, 36.35], [-0.39, 6.89, 35.62], [-0.39, 8.39, 34.69], [-2.0, 6.88, 33.83], [-0.39, 8.38, 32.89], [-0.41, 0.9, 32.02], [-2.07, 8.37, 31.32], [-6.83, 6.89, 43.16], [-5.23, 8.39, 42.47], [-8.44, 0.89, 41.55], [-6.83, 8.39, 40.67], [-8.44, 0.89, 39.77], [-8.44, 8.38, 38.86], [-6.83, 0.89, 38.13], [-5.22, 8.38, 36.35], [-6.84, 6.89, 35.62], [-6.85, 8.39, 34.69], [-8.44, 6.89, 33.79], [-6.84, 8.38, 32.89], [-6.83, 0.9, 32.03], [-8.44, 8.42, 31.21], [-3.62, 0.89, 43.16], [-2.01, 2.39, 42.47], [-5.23, 3.89, 41.55], [-3.62, 2.39, 40.67], [-5.22, 3.89, 39.77], [-5.23, 2.39, 38.86], [-3.62, 3.89, 38.13], [-2.01, 2.39, 36.35], [-3.62, 0.88, 35.65], [-3.62, 2.38, 34.74], [-5.24, 0.89, 33.83], [-3.62, 2.38, 33.0], [-3.62, 3.89, 32.14], [-5.15, 2.4, 31.37], [-0.4, 0.89, 43.16], [-8.44, 2.39, 42.47], [-2.01, 3.89, 41.55], [-0.4, 2.39, 40.67], [-2.01, 3.89, 39.77], [-2.01, 2.39, 38.86], [-0.4, 3.89, 38.13], [-8.44, 2.39, 36.35], [-0.39, 0.89, 35.61], [-0.38, 2.39, 34.7], [-2.0, 0.89, 33.83], [-0.38, 2.39, 32.9], [-0.41, 3.89, 32.05], [-2.08, 2.4, 31.37], [-6.83, 0.89, 43.16], [-5.23, 2.39, 42.47], [-8.44, 3.89, 41.55], [-6.83, 2.39, 40.67], [-8.44, 3.89, 39.77], [-8.44, 2.39, 38.86], [-6.83, 3.89, 38.13], [-5.22, 2.39, 36.35], [-6.84, 0.89, 35.61], [-6.85, 2.39, 34.7], [-8.44, 0.89, 33.78], [-6.86, 2.39, 32.9], [-6.82, 3.89, 32.05], [-8.44, 2.46, 31.12], [-3.62, 3.89, 43.16], [-2.01, 5.39, 42.47], [-5.23, 6.89, 41.55], [-3.62, 5.39, 40.67], [-5.22, 6.89, 39.77], [-5.23, 5.39, 38.86], [-3.62, 6.88, 38.13], [-2.01, 5.39, 36.35], [-3.62, 3.89, 35.65], [-3.62, 5.39, 34.74], [-5.24, 3.89, 33.85], [-3.62, 5.38, 32.99], [-3.62, 6.87, 32.13], [-5.19, 5.37, 31.37], [-0.4, 3.89, 43.16], [-8.44, 5.39, 42.47], [-2.01, 6.89, 41.55], [-0.4, 5.39, 40.67], [-2.01, 6.89, 39.77], [-2.01, 5.39, 38.86], [-0.4, 6.88, 38.13], [-8.44, 5.39, 36.35], [-0.39, 3.89, 35.62], [-0.38, 5.39, 34.7], [-2.0, 3.89, 33.85], [-0.38, 5.39, 32.91], [-0.4, 6.88, 31.98], [-2.04, 5.37, 31.37], [-6.83, 3.89, 43.16], [-5.23, 5.39, 42.47], [-8.44, 6.89, 41.55], [-6.83, 5.39, 40.67], [-8.44, 6.89, 39.77], [-8.44, 5.39, 38.86], [-6.83, 6.88, 38.13], [-5.22, 5.39, 36.35], [-6.85, 3.89, 35.62], [-6.85, 5.39, 34.7], [-8.44, 3.89, 33.8], [-6.86, 5.39, 32.91], [-6.83, 6.88, 31.98], [-8.44, 5.37, 31.17]], "relaxed_positions_A": [[-3.62, 7.31, 7.24], [-3.62, 3.65, 7.72], [-1.21, 5.56, 8.34], [-3.62, 0.96, 8.81], [-1.2, 8.48, 9.44], [-1.2, 2.9, 10.32], [-3.62, 6.12, 10.69], [-3.62, 0.69, 11.78], [-1.21, 8.07, 12.43], [-3.62, 3.57, 12.48], [-1.21, 5.19, 13.19], [-1.21, 1.6, 14.22], [-3.62, 7.39, 14.5], [-3.62, 3.81, 15.54], [-1.21, 5.43, 16.24], [-3.62, 0.93, 16.29], [-1.21, 8.31, 16.99], [-1.21, 2.89, 18.03], [-3.62, 6.1, 18.31], [-3.62, 0.69, 19.34], [-1.21, 8.07, 20.05], [-3.62, 3.57, 20.1], [-1.21, 5.19, 20.8], [-1.21, 1.6, 21.84], [-3.62, 7.39, 22.12], [-3.62, 3.81, 23.15], [-1.21, 5.43, 23.85], [-3.62, 0.92, 23.84], [-1.17, 8.28, 24.84], [-1.48, 2.62, 25.38], [-3.63, 5.87, 26.07], [-3.63, 0.57, 28.43], [-0.66, 0.92, 29.81], [-3.61, 6.77, 29.72], [-0.69, 7.13, 28.71], [-1.6, 3.67, 28.76], [-8.44, 7.31, 7.24], [-8.44, 3.65, 7.72], [-6.03, 5.56, 8.34], [-8.44, 0.96, 8.81], [-6.03, 8.48, 9.44], [-6.03, 2.9, 10.32], [-8.44, 6.12, 10.69], [-8.44, 0.69, 11.78], [-6.03, 8.07, 12.43], [-8.44, 3.57, 12.48], [-6.03, 5.19, 13.19], [-6.03, 1.6, 14.22], [-8.44, 7.39, 14.5], [-8.44, 3.81, 15.54], [-6.03, 5.43, 16.24], [-8.44, 0.93, 16.29], [-6.03, 8.31, 16.99], [-6.03, 2.89, 18.03], [-8.44, 6.1, 18.31], [-8.44, 0.69, 19.34], [-6.03, 8.07, 20.05], [-8.44, 3.57, 20.1], [-6.03, 5.19, 20.8], [-6.03, 1.6, 21.84], [-8.44, 7.39, 22.12], [-8.44, 3.81, 23.15], [-6.03, 5.43, 23.85], [-8.44, 1.03, 24.09], [-6.07, 8.28, 24.85], [-5.75, 2.62, 25.38], [-8.44, 5.62, 25.94], [-8.45, 1.29, 27.56], [-6.58, 0.91, 29.82], [-8.47, 4.63, 28.7], [-6.55, 7.12, 28.72], [-5.72, 3.66, 28.75], [-3.61, 6.87, 43.23], [-2.01, 8.37, 42.54], [-5.22, 0.88, 41.62], [-3.61, 8.37, 40.74], [-5.22, 0.88, 39.84], [-5.22, 8.37, 38.93], [-3.61, 0.87, 38.2], [-2.01, 8.37, 36.42], [-3.61, 6.88, 35.71], [-3.61, 8.37, 34.79], [-5.23, 6.87, 33.88], [-3.61, 8.37, 33.04], [-3.61, 0.86, 32.17], [-5.18, 8.37, 31.38], [-0.4, 6.87, 43.23], [-8.44, 8.37, 42.54], [-2.01, 0.88, 41.62], [-0.4, 8.37, 40.74], [-2.01, 0.88, 39.84], [-2.01, 8.37, 38.93], [-0.4, 0.87, 38.2], [-8.44, 8.37, 36.42], [-0.39, 6.88, 35.68], [-0.39, 8.37, 34.75], [-1.99, 6.87, 33.89], [-0.39, 8.37, 32.97], [-0.4, 0.89, 32.1], [-2.05, 8.37, 31.38], [-6.83, 6.87, 43.23], [-5.22, 8.37, 42.54], [-8.44, 0.88, 41.62], [-6.83, 8.37, 40.74], [-8.44, 0.88, 39.84], [-8.44, 8.37, 38.93], [-6.83, 0.87, 38.2], [-5.22, 8.37, 36.42], [-6.84, 6.88, 35.68], [-6.84, 8.37, 34.75], [-8.44, 6.87, 33.85], [-6.84, 8.37, 32.96], [-6.83, 0.88, 32.09], [-8.44, 8.41, 31.28], [-3.61, 0.88, 43.23], [-2.01, 2.38, 42.54], [-5.22, 3.88, 41.62], [-3.61, 2.38, 40.74], [-5.22, 3.87, 39.84], [-5.22, 2.37, 38.93], [-3.61, 3.87, 38.2], [-2.01, 2.37, 36.42], [-3.61, 0.87, 35.72], [-3.61, 2.37, 34.81], [-5.23, 0.87, 33.89], [-3.61, 2.37, 33.07], [-3.61, 3.87, 32.21], [-5.14, 2.37, 31.43], [-0.4, 0.88, 43.23], [-8.44, 2.38, 42.54], [-2.01, 3.88, 41.62], [-0.4, 2.38, 40.74], [-2.01, 3.87, 39.84], [-2.01, 2.37, 38.93], [-0.4, 3.87, 38.2], [-8.44, 2.37, 36.42], [-0.39, 0.88, 35.68], [-0.39, 2.37, 34.76], [-2.0, 0.87, 33.89], [-0.39, 2.38, 32.97], [-0.43, 3.88, 32.09], [-2.08, 2.37, 31.43], [-6.83, 0.88, 43.23], [-5.22, 2.38, 42.54], [-8.44, 3.88, 41.62], [-6.83, 2.38, 40.74], [-8.44, 3.87, 39.84], [-8.44, 2.37, 38.93], [-6.83, 3.87, 38.2], [-5.22, 2.37, 36.42], [-6.84, 0.88, 35.68], [-6.84, 2.37, 34.75], [-8.44, 0.88, 33.84], [-6.84, 2.38, 32.97], [-6.8, 3.88, 32.08], [-8.44, 2.44, 31.2], [-3.61, 3.88, 43.23], [-2.01, 5.38, 42.54], [-5.22, 6.88, 41.62], [-3.61, 5.37, 40.74], [-5.22, 6.87, 39.84], [-5.22, 5.37, 38.93], [-3.61, 6.87, 38.2], [-2.01, 5.37, 36.42], [-3.61, 3.87, 35.72], [-3.61, 5.38, 34.8], [-5.23, 3.88, 33.9], [-3.61, 5.37, 33.05], [-3.61, 6.87, 32.18], [-5.16, 5.36, 31.41], [-0.4, 3.88, 43.23], [-8.44, 5.38, 42.54], [-2.01, 6.88, 41.62], [-0.4, 5.37, 40.74], [-2.01, 6.87, 39.84], [-2.01, 5.37, 38.93], [-0.4, 6.87, 38.2], [-8.44, 5.37, 36.42], [-0.39, 3.87, 35.68], [-0.39, 5.38, 34.76], [-2.0, 3.88, 33.91], [-0.39, 5.38, 32.97], [-0.4, 6.88, 32.06], [-2.06, 5.36, 31.41], [-6.83, 3.88, 43.23], [-5.22, 5.38, 42.54], [-8.44, 6.88, 41.62], [-6.83, 5.37, 40.74], [-8.44, 6.87, 39.84], [-8.44, 5.37, 38.93], [-6.83, 6.87, 38.2], [-5.22, 5.37, 36.42], [-6.84, 3.87, 35.68], [-6.84, 5.38, 34.76], [-8.44, 3.88, 33.85], [-6.84, 5.38, 32.96], [-6.83, 6.87, 32.05], [-8.44, 5.34, 31.26]], "largest_force_eV_per_A": 0.028}, "notes_on_the_results": {"warnings": ["Ca₂Ge's bare levels, and so the dipole, are those of its partly filled plane, and may be far from a real surface's. So may the line-up, where the crystals hardly bond.", "The joined cell has rearranged, moving an atom of Ge in Ca₂Ge by 3.8 Å, and another search could end elsewhere."]}, "run_times": ["structure search with the learned potential PET-MAD and D3 (198 atoms): 500 s on 16 vCPUs (AMD EPYC).", "r²SCAN+rVV10 potentials and edges of a bulk crystal in our DFT code (12 atoms): 6 s on 16 vCPUs (AMD EPYC).", "HSE06 band edges of a bulk crystal in our DFT code (12 atoms): 10 s on 16 vCPUs (AMD EPYC).", "r²SCAN+rVV10 relaxation of a slab in our DFT code, 2 runs (72 to 198 atoms): 83 to 563 s each on 16 vCPUs (AMD EPYC, Intel Xeon).", "r²SCAN+rVV10 single point of a slab in our DFT code (198 atoms): 377 s on 60 vCPUs (Intel Xeon).", "r²SCAN+rVV10 single point of a slab in our DFT code, 2 runs (72 to 126 atoms): 123 to 143 s each on 16 vCPUs (AMD EPYC).", "r²SCAN+rVV10 relaxation of a slab in our DFT code (126 atoms): 276 s on 16 vCPUs (AMD EPYC)."]}